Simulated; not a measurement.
{"formula": "SrLa3VO8", "space_group": "Cmcm", "property": "infrared spectrum", "method": {"name": "r²SCAN, from the harmonic vibrations at Γ and the Born charges", "program": "dft", "known_error": "In our tests of r²SCAN on 200 measured infrared and Raman lines of 41 crystals, half of the frequencies were within 1.6% and nine in ten within 7%, soft ones worst, but no intensity was compared with a measurement."}, "notes": ["By symmetry, the optical modes are 12Ag + 11B1g + 6B2g + 10B3g, seen in Raman spectra alone; 10B1u + 12B2u + 9B3u, seen in infrared spectra alone; and 5Au, seen in neither.", "Only a few kinds of bond are examined in naming a mode's motion, so it may also stretch others.", "The lines are at their harmonic, transverse frequencies, and a negative one is imaginary. Stability away from Γ wasn't calculated. Intensities are areas, averaged over directions and for a mole of the formula as it's written. A relative one has the largest as 100, and is null where symmetry forbids the line. Brackets give the direction of the field that is absorbed. Only the main shares of the kinetic energy are given.", "The remaining notes are on the crystal's structure and ground state.", "In our tests on thirteen oxides of pentavalent V, the gap in r²SCAN was from 13% narrower than the measured one to 30% wider, and more often wider."], "caution": "Some of these results are doubtful; see the notes after them.", "values": {"infrared_active_lines": 31, "strongest_line_cm-1": null, "as_calculated_for_the_unstable_structure": {"strongest_line_cm-1": 304, "its_intensity_km_per_mol": 1747, "total_intensity_km_per_mol": 10649, "highest_polar_longitudinal_frequency_cm-1": 891, "lines": [{"frequency_cm-1": -34, "symmetry": "B3u (∥ a)", "relative_intensity": 0, "raman_active": false, "kinetic_energy": "O 87%", "motion": "turns VO₄ groups"}, {"frequency_cm-1": -33, "symmetry": "B1g", "relative_intensity": null, "raman_active": true, "kinetic_energy": "O 80%, La 16%", "motion": "turns VO₄ groups"}, {"frequency_cm-1": 68, "symmetry": "B1g", "relative_intensity": null, "raman_active": true, "kinetic_energy": "Sr 64%, La 26%"}, {"frequency_cm-1": 77, "symmetry": "B3g", "relative_intensity": null, "raman_active": true, "kinetic_energy": "Sr 58%, O 15%"}, {"frequency_cm-1": 85, "symmetry": "B1u (∥ c)", "relative_intensity": 0, "raman_active": false, "kinetic_energy": "La 90%"}, {"frequency_cm-1": 89, "symmetry": "B3u (∥ a)", "relative_intensity": 14, "raman_active": false, "kinetic_energy": "O 60%, V 24%", "motion": "shifts VO₄ groups"}, {"frequency_cm-1": 94, "symmetry": "B1u (∥ c)", "relative_intensity": 1, "raman_active": false, "kinetic_energy": "Sr 44%, La 35%"}, {"frequency_cm-1": 96, "symmetry": "Ag", "relative_intensity": null, "raman_active": true, "kinetic_energy": "La 69%, Sr 21%"}, {"frequency_cm-1": 97, "symmetry": "B3g", "relative_intensity": null, "raman_active": true, "kinetic_energy": "La 81%"}, {"frequency_cm-1": 107, "symmetry": "B2u (∥ b)", "relative_intensity": 11, "raman_active": false, "kinetic_energy": "La 39%, O 33%, V 21%"}, {"frequency_cm-1": 114, "symmetry": "B3u (∥ a)", "relative_intensity": 0, "raman_active": false, "kinetic_energy": "Sr 67%, La 17%"}, {"frequency_cm-1": 116, "symmetry": "B2g", "relative_intensity": null, "raman_active": true, "kinetic_energy": "La 97%"}, {"frequency_cm-1": 118, "symmetry": "Au", "relative_intensity": null, "raman_active": false, "kinetic_energy": "La 76%, O 24%"}, {"frequency_cm-1": 122, "symmetry": "Ag", "relative_intensity": null, "raman_active": true, "kinetic_energy": "O 51%, V 42%", "motion": "shifts VO₄ groups"}, {"frequency_cm-1": 123, "symmetry": "Au", "relative_intensity": null, "raman_active": false, "kinetic_energy": "O 85%", "motion": "turns VO₄ groups"}, {"frequency_cm-1": 123, "symmetry": "B1g", "relative_intensity": null, "raman_active": true, "kinetic_energy": "La 64%, O 20%"}, {"frequency_cm-1": 130, "symmetry": "B1u (∥ c)", "relative_intensity": 0, "raman_active": false, "kinetic_energy": "La 86%"}, {"frequency_cm-1": 135, "symmetry": "B3g", "relative_intensity": null, "raman_active": true, "kinetic_energy": "La 91%"}, {"frequency_cm-1": 139, "symmetry": "B2u (∥ b)", "relative_intensity": 11, "raman_active": false, "kinetic_energy": "La 69%, O 16%"}, {"frequency_cm-1": 146, "symmetry": "Ag", "relative_intensity": null, "raman_active": true, "kinetic_energy": "La 51%, Sr 47%"}, {"frequency_cm-1": 149, "symmetry": "B1g", "relative_intensity": null, "raman_active": true, "kinetic_energy": "O 56%, V 31%", "motion": "shifts VO₄ groups"}, {"frequency_cm-1": 162, "symmetry": "B2u (∥ b)", "relative_intensity": 0, "raman_active": false, "kinetic_energy": "Sr 46%, La 46%"}, {"frequency_cm-1": 162, "symmetry": "B1u (∥ c)", "relative_intensity": 13, "raman_active": false, "kinetic_energy": "O 39%, V 31%, Sr 21%", "motion": "shifts VO₄ groups"}, {"frequency_cm-1": 167, "symmetry": "B1g", "relative_intensity": null, "raman_active": true, "kinetic_energy": "La 75%, Sr 17%"}, {"frequency_cm-1": 170, "symmetry": "B3g", "relative_intensity": null, "raman_active": true, "kinetic_energy": "O 41%, V 30%, La 17%", "motion": "shifts VO₄ groups"}, {"frequency_cm-1": 177, "symmetry": "B2g", "relative_intensity": null, "raman_active": true, "kinetic_energy": "O 98%", "motion": "turns VO₄ groups"}, {"frequency_cm-1": 177, "symmetry": "Ag", "relative_intensity": null, "raman_active": true, "kinetic_energy": "La 91%"}, {"frequency_cm-1": 197, "symmetry": "B2u (∥ b)", "relative_intensity": 4, "raman_active": false, "kinetic_energy": "La 67%, Sr 27%"}, {"frequency_cm-1": 210, "symmetry": "B3g", "relative_intensity": null, "raman_active": true, "kinetic_energy": "La 84%"}, {"frequency_cm-1": 210, "symmetry": "B3u (∥ a)", "relative_intensity": 3, "raman_active": false, "kinetic_energy": "La 89%"}, {"frequency_cm-1": 214, "symmetry": "B1u (∥ c)", "relative_intensity": 4, "raman_active": false, "kinetic_energy": "O 87%", "motion": "turns VO₄ groups"}, {"frequency_cm-1": 218, "symmetry": "B3g", "relative_intensity": null, "raman_active": true, "kinetic_energy": "O 79%", "motion": "turns VO₄ groups"}, {"frequency_cm-1": 220, "symmetry": "Ag", "relative_intensity": null, "raman_active": true, "kinetic_energy": "La 77%, Sr 23%"}, {"frequency_cm-1": 246, "symmetry": "B1g", "relative_intensity": null, "raman_active": true, "kinetic_energy": "O 97%", "motion": "stretches La–O"}, {"frequency_cm-1": 248, "symmetry": "B2g", "relative_intensity": null, "raman_active": true, "kinetic_energy": "O 99%", "motion": "stretches La–O"}, {"frequency_cm-1": 259, "symmetry": "B3u (∥ a)", "relative_intensity": 28, "raman_active": false, "kinetic_energy": "O 89%", "motion": "stretches La–O"}, {"frequency_cm-1": 271, "symmetry": "B1u (∥ c)", "relative_intensity": 0, "raman_active": false, "kinetic_energy": "O 94%", "motion": "stretches La–O"}, {"frequency_cm-1": 278, "symmetry": "B1g", "relative_intensity": null, "raman_active": true, "kinetic_energy": "O 96%", "motion": "stretches La–O"}, {"frequency_cm-1": 281, "symmetry": "Au", "relative_intensity": null, "raman_active": false, "kinetic_energy": "O 91%", "motion": "stretches La–O"}, {"frequency_cm-1": 285, "symmetry": "B2g", "relative_intensity": null, "raman_active": true, "kinetic_energy": "O 100%", "motion": "stretches La–O"}, {"frequency_cm-1": 290, "symmetry": "B1u (∥ c)", "relative_intensity": 97, "raman_active": false, "kinetic_energy": "O 89%", "motion": "stretches La–O"}, {"frequency_cm-1": 304, "symmetry": "B3u (∥ a)", "relative_intensity": 100, "raman_active": false, "kinetic_energy": "O 91%", "motion": "stretches La–O"}, {"frequency_cm-1": 309, "symmetry": "B2u (∥ b)", "relative_intensity": 6, "raman_active": false, "kinetic_energy": "O 91%", "motion": "stretches La–O"}, {"frequency_cm-1": 322, "symmetry": "Ag", "relative_intensity": null, "raman_active": true, "kinetic_energy": "O 91%", "motion": "bends VO₄ groups"}, {"frequency_cm-1": 324, "symmetry": "B1g", "relative_intensity": null, "raman_active": true, "kinetic_energy": "O 96%", "motion": "stretches La–O"}, {"frequency_cm-1": 330, "symmetry": "Au", "relative_intensity": null, "raman_active": false, "kinetic_energy": "O 100%", "motion": "stretches La–O"}, {"frequency_cm-1": 334, "symmetry": "B2u (∥ b)", "relative_intensity": 12, "raman_active": false, "kinetic_energy": "O 85%", "motion": "bends VO₄ groups"}, {"frequency_cm-1": 341, "symmetry": "Au", "relative_intensity": null, "raman_active": false, "kinetic_energy": "O 100%", "motion": "bends VO₄ groups"}, {"frequency_cm-1": 353, "symmetry": "B3u (∥ a)", "relative_intensity": 2, "raman_active": false, "kinetic_energy": "O 73%, V 25%", "motion": "bends VO₄ groups"}, {"frequency_cm-1": 359, "symmetry": "B2g", "relative_intensity": null, "raman_active": true, "kinetic_energy": "O 100%", "motion": "bends VO₄ groups"}, {"frequency_cm-1": 365, "symmetry": "B3g", "relative_intensity": null, "raman_active": true, "kinetic_energy": "O 87%", "motion": "bends VO₄ groups"}, {"frequency_cm-1": 367, "symmetry": "B3u (∥ a)", "relative_intensity": 12, "raman_active": false, "kinetic_energy": "O 97%"}, {"frequency_cm-1": 372, "symmetry": "B2u (∥ b)", "relative_intensity": 32, "raman_active": false, "kinetic_energy": "O 90%"}, {"frequency_cm-1": 373, "symmetry": "B1u (∥ c)", "relative_intensity": 2, "raman_active": false, "kinetic_energy": "O 87%", "motion": "bends VO₄ groups"}, {"frequency_cm-1": 375, "symmetry": "Ag", "relative_intensity": null, "raman_active": true, "kinetic_energy": "O 87%", "motion": "bends VO₄ groups"}, {"frequency_cm-1": 377, "symmetry": "B1g", "relative_intensity": null, "raman_active": true, "kinetic_energy": "O 78%, V 19%", "motion": "bends VO₄ groups"}, {"frequency_cm-1": 397, "symmetry": "B2g", "relative_intensity": null, "raman_active": true, "kinetic_energy": "O 100%", "motion": "stretches La–O"}, {"frequency_cm-1": 401, "symmetry": "Ag", "relative_intensity": null, "raman_active": true, "kinetic_energy": "O 97%", "motion": "stretches La–O"}, {"frequency_cm-1": 405, "symmetry": "B3g", "relative_intensity": null, "raman_active": true, "kinetic_energy": "O 96%", "motion": "stretches La–O"}, {"frequency_cm-1": 409, "symmetry": "B1g", "relative_intensity": null, "raman_active": true, "kinetic_energy": "O 99%", "motion": "stretches La–O"}, {"frequency_cm-1": 440, "symmetry": "B2u (∥ b)", "relative_intensity": 45, "raman_active": false, "kinetic_energy": "O 94%", "motion": "stretches La–O"}, {"frequency_cm-1": 468, "symmetry": "Ag", "relative_intensity": null, "raman_active": true, "kinetic_energy": "O 94%"}, {"frequency_cm-1": 479, "symmetry": "B3g", "relative_intensity": null, "raman_active": true, "kinetic_energy": "O 96%", "motion": "stretches La–O"}, {"frequency_cm-1": 494, "symmetry": "B2u (∥ b)", "relative_intensity": 5, "raman_active": false, "kinetic_energy": "O 95%", "motion": "stretches La–O"}, {"frequency_cm-1": 520, "symmetry": "B2u (∥ b)", "relative_intensity": 5, "raman_active": false, "kinetic_energy": "O 97%", "motion": "stretches La–O"}, {"frequency_cm-1": 521, "symmetry": "B1u (∥ c)", "relative_intensity": 1, "raman_active": false, "kinetic_energy": "O 97%", "motion": "stretches La–O"}, {"frequency_cm-1": 538, "symmetry": "Ag", "relative_intensity": null, "raman_active": true, "kinetic_energy": "O 99%", "motion": "stretches La–O"}, {"frequency_cm-1": 753, "symmetry": "B1g", "relative_intensity": null, "raman_active": true, "kinetic_energy": "O 61%, V 39%", "motion": "stretches V–O antisymmetrically"}, {"frequency_cm-1": 754, "symmetry": "B3u (∥ a)", "relative_intensity": 75, "raman_active": false, "kinetic_energy": "O 61%, V 39%", "motion": "stretches V–O antisymmetrically"}, {"frequency_cm-1": 803, "symmetry": "B1u (∥ c)", "relative_intensity": 68, "raman_active": false, "kinetic_energy": "O 64%, V 36%", "motion": "stretches V–O antisymmetrically"}, {"frequency_cm-1": 809, "symmetry": "B2u (∥ b)", "relative_intensity": 32, "raman_active": false, "kinetic_energy": "O 81%, V 18%", "motion": "stretches V–O"}, {"frequency_cm-1": 810, "symmetry": "Ag", "relative_intensity": null, "raman_active": true, "kinetic_energy": "O 76%, V 24%", "motion": "stretches V–O"}, {"frequency_cm-1": 847, "symmetry": "B3g", "relative_intensity": null, "raman_active": true, "kinetic_energy": "O 65%, V 34%", "motion": "stretches V–O antisymmetrically"}, {"frequency_cm-1": 855, "symmetry": "Ag", "relative_intensity": null, "raman_active": true, "kinetic_energy": "O 90%", "motion": "stretches V–O"}, {"frequency_cm-1": 866, "symmetry": "B2u (∥ b)", "relative_intensity": 22, "raman_active": false, "kinetic_energy": "O 87%", "motion": "stretches V–O"}]}}, "structure": {"cell": {"a": 5.924, "b": 18.389, "c": 7.742}, "sites": [["Sr", "4c", 0, 0.218, 0.25], ["La", "4c", 0, 0.0147, 0.25], ["La", "8f", 0, 0.3978, 0.5156], ["V", "4c", 0, 0.8038, 0.25], ["O", "8e", 0.2565, 0, 0], ["O", "8f", 0, 0.2499, 0.5714], ["O", "8g", 0.2446, 0.8557, 0.25], ["O", "8g", 0.25, 0.617, 0.25]], "relaxed_in": "r²SCAN", "starting_structure": "a guess, made by putting other elements into another crystal's structure, and relaxing or resizing it with learned potentials"}, "ground_state": {"method": "r²SCAN", "program": "dft", "energy_above_hull_meV_per_atom": 0, "magnetic_order": "none"}, "notes_on_the_results": {"notes": ["The second strongest line, at 290 cm⁻¹, is 97% as strong as the strongest, so a small error could make them change places. No line or strength counts as a value, since the structure is unstable.", "The Born charges, as means over directions and each element's atoms, are 2.61 for Sr, 4.00 for La, 3.53 for V and −2.27 for O. A line's dipole needn't follow from the mean Born charges, since their principal values run from −3.75 to −0.88 for O.", "An imaginary frequency means that in r²SCAN the crystal would distort along that vibration. Moving the atoms along the vibration at 34i cm⁻¹ would lower the space group to Ama2."]}, "run_times": {"this_property": ["r²SCAN DFPT Γ-point phonons, permittivity and Born charges with their ground state (26 atoms, 48 k-points, further k-points of its own for the field's response): 52 s on 16 vCPUs (AMD EPYC)."]}}